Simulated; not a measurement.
{"formula": "La2InN3", "space_group": "C2/c", "property": "Bader charges", "method": {"name": "r²SCAN, with Bader's analysis of the density", "program": "our DFT code", "known_error": "In our tests on over 100 crystals, our DFT code's and VASP's mean charges of an element differed by 0.01 e in the median, and by about 0.3 e at most, in perchlorates, where our DFT code's match a calculation with all the electrons."}, "notes": ["Sites are numbered by element in the order of the structure's list, and are given only where an element's atoms differ by 0.05 e or more.", "A Bader charge is not an oxidation state: in a salt it's usually smaller, and in an alloy it also counts how the atoms share the space.", "Our own script averages the atoms' charges, and gives any maximum of the density on a bond between two like atoms of a non-metal or metalloid to those atoms.", "The remaining notes are on the crystal's structure and ground state.", "The gap in r²SCAN is typically 20 to 30% too narrow, by our tests."], "values": {"mean_charges_e": {"La": 1.86, "In": 1.33, "N": -1.68}, "charges_of_unlike_sites_e": {"N1": -1.67, "N2": -1.72, "N3": -1.67, "N4": -1.69}, "mean_basin_volumes_Å3": {"La": 20.2, "In": 15.2, "N": 16.2}}, "structure": {"cell": {"a": 5.991, "b": 11.255, "c": 12.42, "beta": 94.38}, "sites": [["La", "8f", 0.2175, 0.1112, 0.4254], ["La", "8f", 0.2311, 0.2064, 0.8561], ["In", "8f", 0.2189, 0.497, 0.3391], ["N", "4e", 0, 0.6227, 0.25], ["N", "4e", 0, 0.9662, 0.25], ["N", "8f", 0.148, 0.3155, 0.3845], ["N", "8f", 0.1854, 0.1073, 0.023]], "relaxed_in": "r²SCAN", "starting_structure": "a guess, made by putting other elements into another crystal's structure, and relaxing or resizing it with learned potentials"}, "ground_state": {"method": "r²SCAN", "program": "our DFT code", "energy_above_hull_meV_per_atom": 40, "magnetic_order": "none"}, "run_times": {"this_property": ["Our DFT code, r²SCAN single point with Bader charges (24 atoms, 120 k-points): 13 s on 16 vCPUs (AMD EPYC)."]}}